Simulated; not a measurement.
{"formula": "Ba2BN2H", "space_group": "Pnma", "property": "band gap", "method": {"name": "HSE06, without phonons or spin–orbit coupling, but for the values that name the coupling", "program": "dft", "known_error": "In our tests on 150 semiconductors to which it gave 1 to 4 eV, HSE06 missed the measured gap by 0.3 eV on average, and was up to about 1 eV too narrow in ionic ones."}, "structure": {"cell": {"a": 10.664, "b": 4.197, "c": 10.515}, "sites": [["Ba", "4c", 0.0308, 0.25, 0.1647], ["Ba", "4c", 0.1798, 0.25, 0.5104], ["B", "4c", 0.2198, 0.25, 0.8273], ["N", "4c", 0.1394, 0.25, 0.9263], ["N", "4c", 0.3094, 0.25, 0.7385], ["H", "4c", 0.4494, 0.25, 0.0934]], "relaxed_in": "r²SCAN", "starting_structure": "a guess, made by putting other elements into another crystal's structure, and relaxing or resizing it with learned potentials"}, "values": {"band_gap_eV": 3.42, "gap_type": "direct", "valence_top_at": "Γ", "conduction_bottom_at": "Γ", "least_direct_gap_eV": 3.42, "band_gap_with_spin_orbit_eV": 3.42}, "ground_state": {"method": "r²SCAN", "program": "dft", "energy_above_hull_meV_per_atom": 0, "band_gap_eV": 2.73, "magnetic_order": "none"}, "notes_on_the_results": {"notes": ["Spin–orbit coupling doesn't change the gap in r²SCAN on this structure, and so is taken not to change HSE06's."]}, "run_times": {"this_property": ["HSE06 single point with band energies (24 atoms, 32 k-points, bands at 1 k-point): 19 s on 32 vCPUs (Intel Xeon).", "r²SCAN+SOC single point with band energies (24 atoms, 24 k-points, with a search for the band edges over many further k-points): 22 s on 16 vCPUs (Intel Xeon).", "Together these used 16 vCPU-minutes.", "Of these, the runs added for a study of the band edges with spin–orbit coupling (methods run: r²SCAN+SOC) used 5.9 vCPU-minutes.", "A calculation may also rest on runs that weren't added for it."]}}